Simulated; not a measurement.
{"formula": "V15Al", "space_group": "Pm-3m", "property": "magnetic ground state among collinear orders", "method": {"name": "r²SCAN", "program": "dft", "known_error": "On metals of V to Ni other than oxides and halides in our tests, it told rightly whether a magnet has a net moment or is an antiferromagnet in 82 of 96, made strong magnets' net moments 14% too large on average, and gave moments to 13 of 22 that have no magnetic order. Its competing phases and elements may have used any of our builds. Put on one zero, their energies agreed within 0.13 meV per atom in nine of ten, but about one magnetic run in fifty ended in another state."}, "notes": ["The moments are spins alone, and a site's is that within a sphere whose radius is about 0.4 of its atom's shortest bond.", "A label such as V1 counts that element's sites, in the structure's order.", "Plain r²SCAN's moments in the antiferromagnetic metals that we tested were about right where the measured ones are large, but 1 to 2 μB too high where those are about 2 μB or less. Plain r²SCAN also gives moments, small or large, to many metals that have no magnetic order."], "caution": "Some of these results are doubtful; see the notes after them.", "values": {"magnetic_order": "antiferromagnetic", "kind_of_order_is_decided_in_this_method": false, "net_moment_μB_per_formula_unit": 0.0, "site_moments_μB": {"V1": [0.34, -0.34], "V2": [0.89, -0.89], "V4": [0.89, -0.89, 0.46, -0.46]}, "list_of_orders": [{"order": "the ground state's order (spins opposed in 3/4 of the V1–V4 pairs at 2.53 Å and 3/4 of the V2–V4 pairs at 2.61 Å)", "energy_meV_per_magnetic_atom": -7.2}, {"order": "spins opposed in half of the V2–V4 pairs at 2.61 Å (0.2 to 0.8 μB on only 11/12 of the V)", "energy_meV_per_magnetic_atom": -5.0}, {"order": "no moments", "energy_meV_per_magnetic_atom": 0}]}, "structure": {"cell": {"a": 6.005}, "sites": [["V", "1a", 0, 0, 0], ["V", "3c", 0, 0.5, 0.5], ["V", "3d", 0.5, 0, 0], ["V", "8g", 0.2435, 0.2435, 0.2435], ["Al", "1b", 0.5, 0.5, 0.5]], "relaxed_in": "r²SCAN", "starting_structure": "a guess, made by putting other elements into another crystal's structure, and relaxing or resizing it with learned potentials"}, "ground_state": {"method": "r²SCAN", "program": "dft", "energy_above_hull_meV_per_atom": 17}, "notes_on_the_results": {"notes": ["By their coarse meshes of k-points, the list's energies can be several meV off.", "The magnetic order is undecided, since the lowest states are too close to rank with confidence. One of them has a net moment of 1.9 μB per formula unit, and the values are for another. Spins are opposed in 3/4 of the V2–V4 pairs at 2.62 Å and in half of the V4–V4 pairs at 2.92 Å. DFT often gives a metal weak moments that the real one lacks, so this one's may not be real.", "This is the lowest state found from 16 collinear starts. The list's distances and energies, per magnetic atom, are from rougher runs with fewer k-points, on the structure relaxed from parallel spins. With the two compared states relaxed and with the full k-points, this state lies 10.0 meV per magnetic atom below the state without moments. The atoms that count as magnetic here are 73% of the V.", "In its magnetic order, a distortion strains the crystal by up to 0.8% and shifts atoms by up to 0.02 Å, which is averaged out in the structure that is given."]}}